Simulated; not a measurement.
{"formula": "Cu2CrSe4", "space_group": "I-42m", "property": "phonon spectrum", "method": {"name": "harmonic phonons by finite displacements in r²SCAN+rVV10", "program": "The DFT code for the forces and phonopy 4.13 for the dynamical matrices, with our own scripts for the force constants, their interpolation and the sums", "known_error": "In our tests of r²SCAN on insulators without moments, the highest optical frequency at Γ, without any longitudinal shift, was typically 1.3% from the measured one (91 crystals) and the entropy at 298 K 1.2% (62), with nine in ten within about 6 and 4%, but one soft polar mode was 30% too low. Those tests had phonopy's usual interpolation, and not this one, which hasn't been tested against measurement. It's least sure for the softest sound waves, which it can make too stiff or too soft, and so for the displacements, above all in layers, chains or molecules."}, "notes": ["The force constants are from frozen waves at 4 distinct wavevectors, on a superlattice that is at least 10 Å across.", "The LO–TO splitting is from Born charges and ε∞ found by perturbation theory with r²SCAN.", "The optical frequencies at Γ are without the shift of the longitudinal modes.", "The sums over the modes are given whether or not the crystal survives to each temperature, and leave out anharmonicity and thermal expansion.", "An instability between the calculated wavevectors could be missed, as could a weak one to a uniform strain.", "The Debye temperature is that of a Debye spectrum with the same mean frequency, and can lie far from the usual one, which rests on the sound waves.", "Wavevectors q are in the reciprocal axes of the conventional cell.", "The remaining notes are on the crystal's structure and ground state.", "r²SCAN+rVV10 puts Cu's and Ag's filled d levels too high, so such a compound's gap is typically 0.6 to 1.1 eV too narrow, and can close."], "caution": "Some of these results are doubtful; see the notes after them.", "structure": {"cell": {"a": 5.379, "c": 10.548}, "sites": [["Cu", "4c", 0, 0.5, 0], ["Cr", "2a", 0, 0, 0], ["Se", "8i", 0.2344, 0.2344, 0.132]], "relaxed_in": "r²SCAN+rVV10", "starting_structure": "a guess, made by putting other elements into another crystal's structure, and relaxing or resizing it with learned potentials"}, "values": {"has_imaginary_modes": false, "highest_frequency_cm-1": 383, "optical_frequencies_at_gamma_cm-1": [72, 72, 80, 114, 146, 156, 156, 191, 191, 198, 202, 223, 225, 225, 249, 370, 374, 374], "highest_longitudinal_frequency_at_gamma_cm-1": 378, "frequencies_at_zone_boundary_cm-1": {"q = (0, 0, 1)": [32, 32, 51, 72, 72, 77, 120, 145, 156, 156, 191, 191, 200, 202, 221, 225, 225, 247, 372, 382, 382], "q = (1/2, 0, 1/2)": [33, 47, 56, 74, 80, 101, 117, 118, 155, 162, 189, 192, 205, 208, 215, 218, 226, 257, 371, 375, 382], "q = (1/2, 1/2, 0)": [43, 46, 58, 74, 102, 104, 110, 120, 123, 183, 192, 196, 199, 209, 219, 219, 227, 262, 376, 378, 382]}, "dispersion_cm-1": {"(ζ, 0, 0)": {"ζ = 0": [0, 0, 0, 72, 73, 80, 113, 146, 156, 158, 191, 192, 198, 202, 223, 225, 225, 249, 370, 374, 378], "ζ = 1/4*": [24, 30, 59, 62, 78, 80, 115, 135, 156, 161, 190, 191, 201, 205, 220, 221, 226, 254, 371, 376, 377], "ζ = 1/2*": [33, 48, 57, 76, 77, 100, 118, 118, 155, 162, 190, 191, 205, 208, 215, 218, 226, 257, 372, 374, 382], "ζ = 3/4*": [41, 45, 62, 65, 78, 79, 119, 135, 156, 161, 190, 190, 202, 205, 220, 221, 225, 252, 372, 379, 383], "ζ = 1": [32, 32, 51, 72, 72, 77, 120, 145, 156, 156, 191, 191, 200, 202, 221, 225, 225, 247, 372, 382, 382]}, "(ζ, ζ, 0)": {"ζ = 0": [0, 0, 0, 72, 73, 80, 113, 146, 156, 158, 191, 192, 198, 202, 223, 225, 225, 249, 370, 374, 378], "ζ = 1/8*": [19, 30, 40, 67, 74, 81, 115, 140, 153, 163, 190, 191, 200, 204, 222, 222, 226, 252, 370, 375, 378], "ζ = 1/4*": [37, 51, 58, 70, 76, 80, 118, 129, 144, 172, 187, 193, 204, 207, 218, 220, 226, 257, 373, 377, 377], "ζ = 3/8*": [48, 51, 51, 75, 90, 93, 118, 122, 130, 182, 184, 197, 204, 208, 217, 219, 227, 261, 376, 377, 380], "ζ = 1/2": [43, 46, 58, 74, 102, 104, 110, 120, 123, 183, 192, 196, 199, 209, 219, 219, 227, 262, 376, 378, 382]}, "(0, 0, ζ)": {"ζ = 0": [0, 0, 0, 72, 72, 80, 114, 146, 156, 156, 191, 191, 198, 202, 223, 225, 225, 249, 373, 374, 374], "ζ = 1/4*": [13, 13, 19, 72, 72, 80, 115, 146, 156, 156, 191, 191, 198, 202, 223, 225, 225, 249, 372, 375, 375], "ζ = 1/2*": [23, 23, 36, 72, 72, 79, 117, 145, 156, 156, 191, 191, 198, 202, 222, 225, 225, 248, 372, 378, 378], "ζ = 3/4*": [30, 30, 47, 72, 72, 77, 119, 145, 156, 156, 191, 191, 199, 202, 221, 225, 225, 248, 372, 381, 381], "ζ = 1": [32, 32, 51, 72, 72, 77, 120, 145, 156, 156, 191, 191, 200, 202, 221, 225, 225, 247, 372, 382, 382]}}, "density_of_states": {"bin_width_cm-1": 20, "percent_of_modes": [0, 3, 9, 11, 4, 6, 5, 4, 4, 11, 16, 7, 4, 1, 0, 0, 0, 0, 11, 3]}, "mean_frequency_cm-1": 180, "mean_frequency_by_element_cm-1": {"Cu": 160, "Cr": 313, "Se": 157}, "debye_temperature_of_the_mean_frequency_K": 345, "widest_gap_cm-1": 108, "branch_groups": [{"branches": 6, "range_cm-1": [0, 104], "kinetic_energy_percent": {"Se": 64, "Cu": 31}}, {"branches": 8, "range_cm-1": [110, 209], "kinetic_energy_percent": {"Se": 64, "Cu": 30}}, {"branches": 3, "range_cm-1": [215, 227], "kinetic_energy_percent": {"Cu": 51, "Se": 48}}, {"branches": 1, "range_cm-1": [247, 262], "kinetic_energy_percent": {"Se": 84, "Cu": 15}}, {"branches": 3, "range_cm-1": [370, 383], "kinetic_energy_percent": {"Cr": 74, "Se": 23}}], "zero_point_energy_meV_per_atom": 33.5, "vibrational_free_energy_meV_per_atom": {"50 K": 33, "100 K": 28, "200 K": 8, "298 K": -23, "600 K": -159, "1000 K": -399}, "vibrational_entropy_J_per_K_mol_atoms": {"50 K": 4.9, "100 K": 12.7, "200 K": 25.4, "298 K": 34.3, "600 K": 51.0, "1000 K": 63.6}, "isochoric_heat_capacity_J_per_K_mol_atoms": {"50 K": 7.7, "100 K": 15.1, "200 K": 21.2, "298 K": 23.1, "600 K": 24.4, "1000 K": 24.8}, "isochoric_specific_heat_at_298_K_J_per_g_K": 0.326, "mean_on_site_force_constant_N_per_m": {"Cu": 115, "Cr": 340, "Se": 149}, "rms_displacement_along_one_axis_at_298_K_Å": {"Cu": 0.121, "Cr": 0.09, "Se": 0.115}, "rms_displacement_along_one_axis_at_0_K_Å": {"Cu": 0.049, "Cr": 0.04, "Se": 0.045}, "rms_displacement_by_axis_at_298_K_Å": {"Cu": {"c": 0.143, "perpendicular to c": 0.109}, "Cr": {"c": 0.102, "perpendicular to c": 0.084}, "Se": {"c": 0.124, "perpendicular to c": 0.111}}}, "ground_state": {"method": "r²SCAN+rVV10", "program": "dft", "energy_above_hull_meV_per_atom": 144, "magnetic_order": "none"}, "notes_on_the_results": {"notes": ["For the interpolation, each force constant, apart from the dipoles' part, which is summed by Ewald's method, is shared among its pair's periodic images, with weights that fall as the seventh power of their distance, and the shares are then adjusted to meet Born and Huang's conditions of rotational invariance and zero stress. That leaves the modes at the superlattice's own wavevectors as they were calculated.", "The zone's boundary is listed only where a wave doubles the cell. The softest mode there has 63% of its kinetic energy on Se, 27% on Cu and 10% on Cr, and moves the atoms mostly perpendicular to c.", "The displacements are rough, since they rest on long waves that slide layers, chains or molecules past one another.", "The dispersion's lines are in the reciprocal axes of the conventional cell, and run from Γ up to the wave that doubles the primitive cell. A point with * is interpolated, which is least sure for the lowest branches, and can make a real mode imaginary, or an imaginary one real. At ζ = 0 the longitudinal modes have their shift for that direction."]}, "run_times": {"this_property": ["r²SCAN+rVV10 single point (7 atoms, 8×8×8 k-mesh): 36 s on 4 vCPUs (AMD EPYC).", "r²SCAN+rVV10 single point, 30 runs: from 23 s (7 atoms, 8×8×8 k-mesh) to 73 s (14 atoms, 256 k-points) on 16 vCPUs (AMD EPYC), summing to 22 min.", "r²SCAN DFPT permittivity and Born charges with their ground state (7 atoms, 245 k-points, further k-points of its own for the field's response): 36 s on 16 vCPUs (AMD EPYC).", "phonopy, phonon spectrum and thermal properties from given force constants (7 atoms): 3 s on 4 vCPUs (AMD EPYC).", "phonopy, phonon spectrum and thermal properties from given force constants (7 atoms): 11 s on 1 vCPU (Intel Xeon).", "phonopy, phonon density of states from given force constants (7 atoms): 4 s on 1 vCPU (Intel Xeon).", "phonopy, phonon dispersion from given force constants (7 atoms): 1 s on 1 vCPU (Intel Xeon).", "Together these used 6.0 vCPU-hours."]}}